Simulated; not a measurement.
{"film": "amorphous InGaZnO₄ (cooled at 3 K/ps)", "defect": "an oxygen vacancy", "series": "Oxygen vacancies in amorphous InGaZnO₄ (cooled at 3 K/ps), from site to site", "method": "Plane-wave PAW DFT in our DFT code, at the one k-point (¼, ¼, ¼) and at the film's own fixed lattice. r²SCAN found the structures, with the middle of a smooth cutoff at 330 eV in the searches and then at 540 eV. HSE06, DD-PBE0 and HISS are single points at those structures, at 510 eV. DD-PBE0 has 1/ε∞ = 0.275 of exact exchange, by the film's calculated ε∞, and HISS is a double range-separated hybrid. An even number of electrons was relaxed without spin, and then tested for a lower magnetic state in r²SCAN, but in the hybrids only at saddles with a narrow gap. \"HSE06, relaxed\" is no single point, but has each structure converged again in HSE06. At each charge DFT relaxed starting structures about the site, and for a full shell that stayed there a learned potential proposed more. The lowest form at the site was taken, which needn't be the lowest in the cell. Where hops were searched, it then settled, step by step, into any lower minimum that it reaches with its electrons kept, either over less than 0.2 eV or, if that minimum is no hop away, by a way no higher than its lowest hop. Values are for the settled form unless they say otherwise. A vacancy lies at that O site of the perfect film which is left over when all O are matched to those by the least movement, so it can move while trapped electrons stay on some of the same metals. An ionised one often settles at another site, and its main level then includes that move. Annealing, which wasn't done, would let an ionised one find lower sites and the glass close up further about it, and so raise its levels. A hop moves an O or H by over 1.5 Å to another site, or changes what an H is bonded to. It keeps any trapped electrons at every minimum and saddle on its way, and in r²SCAN has a barrier back of at least 0.15 eV. Its barrier is r²SCAN's highest saddle over the start, with no zero-point energy or correction for images. Where it has several, those within 0.1 eV of that one were tested too, and some lower ones, as where its prefactor is large. Its rate adds the waiting time over any of them that lengthens the wait by a quarter or more in some method. An untested one may still be the slowest. A rate is along that one way, and counts no time in any minimum but the start. A hop's end may fall further. A single hop may be undone, so these aren't the activation energies of diffusion. Climbing-image nudged elastic bands (NEBs) ran towards the likeliest neighbouring minima. A saddle was sought at each hump, and any that converged was relaxed down both sides, until saddles, or NEBs with no hump, joined the two ends, or a few rounds had run. The lowest hops found are given, with each sort of end in turn. Rates are from harmonic transition-state theory with quantum modes and no thermal expansion, times Skodje and Truhlar's tunnelling factor for a parabolic barrier. A prefactor is one saddle's rate divided by exp(−barrier/kT), so it includes the zero-point energy, which the barrier leaves out. Every method's rate has r²SCAN's prefactor, in which any other mode within 15 cm⁻¹ of zero counts as 15. The modes are the whole cell's, at the lower cutoff. Structures and charges are r²SCAN's. In, Ga and Zn count as bonded to O within 2.65, 2.35 and 2.5 Å, and to H within 2.45, 2.2 and 2.25. A bond to O is broken or made if it passes that by 0.15 Å on both sides. Coordinates are in Å from the O, the vacant site, the H or the middle of two H.", "film's_making": "The film is modelled by 8 cubic, periodic and stoichiometric cells of 168 atoms, with no surface and no hydrogen of their own. A learned potential cooled each from a melt, at 3 K/ps from 1,900 to 700 K, at no pressure. r²SCAN relaxed the cells to zero pressure, though a cube keeps a shear stress of about 1 GPa, and aged them: it put a vacancy (neutral, and +2) or a proton at each O, or a hydride beside each metal atom, relaxed, undid that and relaxed again, and kept any form that was over 0.04 eV lower with no O–O or metal–metal bond. A wider search can still find lower ones. A sputtered or ALD film isn't made so, and its structure may differ.", "known_errors": "At 34 sites r²SCAN's search was repeated with twice the effort and another seed. Of their 50 lowest barriers, 37 stayed within 0.05 eV. The rest moved by a median of 24%, and three several-fold, mostly as the defect began in another form. At the full cutoff and with opposite finite differences, 12 hops' r²SCAN prefactors moved by 0.08 of a decade (root mean square; 20%), but the harmonic approximation itself wasn't tested. Converged again in cells eight times as large, in r²SCAN at the lower cutoff, 61 barriers moved by 0.10 eV (root mean square; 12% of their mean), and most where the defect rearranges the film widely. Nine more had saddles whose filled level lay over r²SCAN's conduction edge or within 0.3 eV of it, and at least four of those ionised. Even with their electrons kept at the defect, the nine fell by 25% on average (17% in HSE06 at those structures), and two by over 75%. At the same structures, 31 r²SCAN barriers differed in VASP by 0.05 eV (root mean square; 6%). Against the RPA at the same structures, 36 barriers of defects with H were on average 12% lower in r²SCAN, and 7 to 8% in HSE06 and DD-PBE0, while HISS's scattered by 12%. For 24 of bare vacancies, the root mean square difference was 5% in HSE06 and DD-PBE0, 10% in r²SCAN and 14% in HISS. ", "lab_check": "We found no measured barrier or rate that is known to be this defect's, so these values are unchecked. Models of films' anneals and transistors' drift that were built on like calculations have missed their tests against measurements.", "cell": {"atoms": "In24 Ga24 Zn24 O96", "side_Å": 12.95, "film's_density_g/cm³": 5.88}, "site": "cell 2, site 106 (GaZn2), an O that was chosen at random, apart from its cell's others, but its defect then led to a lower form of the cell, in which it needn't be a typical one", "charges": [{"charge": "+2", "start": {"vacant_O_site_in_the_perfect_film,_which_isn't_the_chosen_one": {"its_metals_(and_how_many_O_each_has)": "Zn at 1.96 Å (4 O), Zn at 2.15 Å (4 O), In at 2.19 Å (5 O), In at 2.21 Å (5 O)", "Bader_charge_e": -1.27, "electron's_potential_energy_over_the_mean_at_O_eV": -0.09}}, "search": "24 relaxations at neighbouring places, 57 NEBs and 75 saddles", "hops": [{"hop": "the vacancy moves", "saddles_on_the_way": 3, "at_the_highest": "a rearrangement on the way", "film's_change": {"furthest_move": "O by 1.58 Å", "move_over_0.5_Å": "6 O, 2 Ga, 3 Zn and 1 In", "bonds_broken": "5 In–O, 1 Ga–O and 1 Zn–O", "bonds_made": "3 In–O, 1 Ga–O and 3 Zn–O"}, "saddle": {"its_unstable_mode_moves_most": "Ga", "moving_O's_metals": "Ga at 1.89 Å (4 O), In at 2.26 Å (6 O), In at 2.26 Å (5 O)", "atoms_within_3.5_Å_of_the_moving_O_xyz": "O 0.00 0.00 0.00; Ga 0.74 1.69 -0.39; In -1.22 -0.01 -1.90; In -1.94 -0.12 1.16; O 0.02 1.78 -2.11; O -2.67 0.80 -0.54; Ga 1.78 -2.37 -0.11; O 0.13 3.04 0.73; O -1.88 -1.96 -1.59; O 2.58 2.01 -0.53; O -1.47 -1.39 2.75; O 3.16 -1.32 -0.54; O 1.47 -2.72 1.63", "imaginary_wavenumber_cm⁻¹": 94}, "end": {"metals_about_the_emptied_site": "InGa2"}, "end_over_the_start_eV": {"r²SCAN": 0.72, "HSE06": 0.72, "DD-PBE0": 0.72, "HISS": 0.77, "HSE06, relaxed": 0.71}, "barrier_eV": {"r²SCAN": 0.95, "HSE06": 0.89, "DD-PBE0": 0.89, "HISS": 0.88, "HSE06, relaxed": 0.89}, "barrier's_range_across_methods": {"eV": 0.08, "percent_of_their_mean": 9}, "zero-point_change_eV": 0.0, "rates": {"100 °C": {"prefactor_THz": 8.8, "log10_of_the_rate_per_second": {"r²SCAN": 0.1, "HSE06": 0.9, "DD-PBE0": 0.9, "HISS": 1.1, "HSE06, relaxed": 0.9}, "range_in_decades": 1.0}, "250 °C": {"prefactor_THz": 10.0, "log10_of_the_rate_per_second": {"r²SCAN": 3.8, "HSE06": 4.4, "DD-PBE0": 4.4, "HISS": 4.6, "HSE06, relaxed": 4.4}, "range_in_decades": 0.7}, "400 °C": {"prefactor_THz": 11.0, "log10_of_the_rate_per_second": {"r²SCAN": 5.9, "HSE06": 6.3, "DD-PBE0": 6.3, "HISS": 6.5, "HSE06, relaxed": 6.3}, "range_in_decades": 0.6}}}, {"hop": "the vacancy moves", "saddles_on_the_way": 3, "at_the_highest": "a rearrangement on the way", "film's_change": {"furthest_move": "O by 1.93 Å", "move_over_0.5_Å": "11 O, 5 Zn, 2 Ga and 2 In", "bonds_broken": "2 In–O, 1 Ga–O and 6 Zn–O", "bonds_made": "1 In–O, 1 Ga–O and 5 Zn–O"}, "saddle": {"its_unstable_mode_moves_most": "O", "moving_O's_metals": "Ga at 1.80 Å (4 O), Zn at 1.93 Å (5 O)", "atoms_within_3.5_Å_of_the_moving_O_xyz": "O 0.00 0.00 0.00; Ga -0.44 1.74 -0.21; Zn 1.27 -1.39 0.45; Zn -0.28 0.45 -2.55; O -1.80 1.21 -1.54; Zn -0.01 0.08 2.67; O 0.33 -1.80 2.35; O 0.60 -2.94 -0.74; O -1.09 2.65 1.23; Zn -1.27 -2.69 -1.00; O -2.24 -2.08 0.81; In -3.11 -0.46 -0.37; O 3.11 -0.77 0.19; O 0.51 3.14 -0.92", "imaginary_wavenumber_cm⁻¹": 166}, "end": {"metals_about_the_emptied_site": "In2Zn2"}, "end_over_the_start_eV": {"r²SCAN": 0.85, "HSE06": 0.77, "DD-PBE0": 0.75, "HISS": 0.6, "HSE06, relaxed": 0.78}, "barrier_eV": {"r²SCAN": 1.14, "HSE06": 1.07, "DD-PBE0": 1.06, "HISS": 0.95, "HSE06, relaxed": 1.09}, "barrier's_range_across_methods": {"eV": 0.18, "percent_of_their_mean": 17}, "zero-point_change_eV": 0.02, "other_saddles_that_slow_it": [{"over_r²SCAN's_highest_eV": {"r²SCAN": -0.25, "HSE06": -0.13, "DD-PBE0": -0.1, "HISS": 0.03}, "imaginary_wavenumber_cm⁻¹": 47, "zero-point_change_eV": -0.03, "prefactor_THz": {"100 °C": 150.0, "250 °C": 150.0, "400 °C": 150.0}}], "rates": {"100 °C": {"prefactor_THz": 46.0, "log10_of_the_rate_per_second": {"r²SCAN": -1.7, "HSE06": -0.9, "DD-PBE0": -0.7, "HISS": 0.5, "HSE06, relaxed": -1.0}, "range_in_decades": 2.2}, "250 °C": {"prefactor_THz": 60.0, "log10_of_the_rate_per_second": {"r²SCAN": 2.8, "HSE06": 3.4, "DD-PBE0": 3.5, "HISS": 4.3, "HSE06, relaxed": 3.3}, "range_in_decades": 1.5}, "400 °C": {"prefactor_THz": 68.0, "log10_of_the_rate_per_second": {"r²SCAN": 5.3, "HSE06": 5.8, "DD-PBE0": 5.8, "HISS": 6.4, "HSE06, relaxed": 5.7}, "range_in_decades": 1.1}}, "notes": ["Its rates count the other saddle given too, while the barrier and the prefactor beside them are those of r²SCAN's highest alone. A height over it is from single points at both saddles, as the search left them, with spin tested only at a narrow gap. Relaxed HSE06 takes HSE06's."]}, {"hop": "the vacancy moves", "saddles_on_the_way": 4, "film's_change": {"furthest_move": "O by 2.17 Å", "move_over_0.5_Å": "16 O, 4 Zn and 2 Ga", "bonds_broken": "2 In–O, 1 Ga–O and 6 Zn–O", "bonds_made": "3 In–O, 2 Ga–O and 5 Zn–O"}, "saddle": {"its_unstable_mode_moves_most": "Ga", "moving_O's_metals": "Ga at 1.78 Å (3 O), Ga at 1.96 Å (5 O), Zn at 2.00 Å (4 O)", "atoms_within_3.5_Å_of_the_moving_O_xyz": "O 0.00 0.00 0.00; Ga 0.27 0.00 -1.76; Ga 0.79 1.29 1.25; Zn -0.07 -1.52 1.29; O 0.75 -0.25 2.47; O 0.91 2.66 -0.01; O -0.76 1.97 2.13; O 0.24 1.59 -2.58; O 0.56 -1.60 -2.54; O -1.90 -1.51 2.12; O 0.15 -3.32 0.61; Zn -3.25 0.92 0.05; In -0.75 3.07 -1.27; Zn 1.11 -3.05 -1.25", "imaginary_wavenumber_cm⁻¹": 62}, "end": {"metals_about_the_emptied_site": "InGaZn"}, "end_over_the_start_eV": {"r²SCAN": 1.18, "HSE06": 1.16, "DD-PBE0": 1.16, "HISS": 1.12, "HSE06, relaxed": 1.18}, "barrier_eV": {"r²SCAN": 1.53, "HSE06": 1.53, "DD-PBE0": 1.53, "HISS": 1.48, "HSE06, relaxed": 1.54}, "barrier's_range_across_methods": {"eV": 0.06, "percent_of_their_mean": 4}, "zero-point_change_eV": 0.02, "rates": {"100 °C": {"prefactor_THz": 13.0, "log10_of_the_rate_per_second": {"r²SCAN": -7.5, "HSE06": -7.5, "DD-PBE0": -7.5, "HISS": -6.9, "HSE06, relaxed": -7.6}, "range_in_decades": 0.8}, "250 °C": {"prefactor_THz": 17.0, "log10_of_the_rate_per_second": {"r²SCAN": -1.5, "HSE06": -1.5, "DD-PBE0": -1.5, "HISS": -1.0, "HSE06, relaxed": -1.6}, "range_in_decades": 0.6}, "400 °C": {"prefactor_THz": 20.0, "log10_of_the_rate_per_second": {"r²SCAN": 1.9, "HSE06": 1.9, "DD-PBE0": 1.9, "HISS": 2.2, "HSE06, relaxed": 1.8}, "range_in_decades": 0.4}}}]}, {"charge": "0", "start": {"vacant_O_site_in_the_perfect_film": {"its_metals_(and_how_many_O_each_has)": "Ga at 1.82 Å (4 O), Zn at 1.96 Å (5 O), Zn at 1.98 Å (4 O)", "Bader_charge_e": -1.29, "electron's_potential_energy_over_the_mean_at_O_eV": 0.33}, "trapped_electrons": {"of_the_highest_filled_level": "Ga with 3 O has 21% (and gains 0.75 e), Zn with 3 O has 15% (and gains 0.32 e), Zn with 3 O has 8% (and gains 0.15 e)", "closest_of_those_metals": "Ga–Zn at 2.66 Å, against 3.26 in the perfect film"}}, "search": "12 relaxations at neighbouring places, 12 NEBs and 13 saddles", "ionising": "It can give electrons to the conduction band. In r²SCAN the lowest such way found has its top 0.81 eV over the start. That is only an upper bound, and has no rate, since the band lies well over its true edge at this k-point. That way is lower than any hop that was found at this charge, so in r²SCAN it would probably ionise first.", "hops": [{"hop": "the vacancy moves", "saddles_on_the_way": 1, "film's_change": {"furthest_move": "O by 2.77 Å", "move_over_0.5_Å": "1 O", "bonds_broken": "1 In–O and 1 Zn–O", "bonds_made": "1 In–O, 1 Ga–O and 2 Zn–O"}, "saddle": {"its_unstable_mode_moves_most": "O", "moving_O's_metals": "Zn at 1.92 Å (4 O), In at 2.26 Å (6 O), In at 2.28 Å (6 O)", "atoms_within_3.5_Å_of_the_moving_O_xyz": "O 0.00 0.00 0.00; Zn -1.67 -0.92 -0.21; In 1.00 2.00 -0.31; In 2.04 -1.00 0.17; Ga -0.88 0.69 2.09; O -0.21 2.34 1.41; O 2.47 0.97 0.82; O 2.08 -0.67 -2.10; O 1.68 -1.78 2.08; O -0.95 -3.03 0.70; Zn 0.36 -0.18 -3.28; O -3.34 -0.15 0.40; Zn -0.11 -2.44 2.41; O 1.63 -2.92 -0.83", "imaginary_wavenumber_cm⁻¹": 193}, "end": {"trapped_electrons": {"of_the_highest_filled_level": "Zn with 3 O has 15% (and gains 0.37 e), Zn with 4 O has 14% (and gains 0.34 e), In with 5 O has 14% (and gains 0.45 e)", "closest_of_those_metals": "Zn–Zn at 2.93 Å, against 3.29 in the perfect film"}, "metals_about_the_emptied_site": "InZn2"}, "end_over_the_start_eV": {"r²SCAN": 0.01, "HSE06": -0.02, "DD-PBE0": -0.02, "HISS": 0.03, "HSE06, relaxed": -0.02}, "barrier_eV": {"r²SCAN": 1.11, "HSE06": 1.39, "DD-PBE0": 1.54, "HSE06, relaxed": 1.39}, "barrier's_range_across_methods": {"eV": 0.43, "percent_of_their_mean": 32}, "zero-point_change_eV": -0.06, "rates": {"100 °C": {"prefactor_THz": 83.0, "log10_of_the_rate_per_second": {"DD-PBE0": -6.9}}, "250 °C": {"prefactor_THz": 63.0, "log10_of_the_rate_per_second": {"DD-PBE0": -1.0}}, "400 °C": {"prefactor_THz": 56.0, "log10_of_the_rate_per_second": {"DD-PBE0": 2.2}}}, "notes": ["At the saddle, in HISS, the electrons lie in the conduction band, so there is no value.", "At the saddle, in r²SCAN, HSE06 and relaxed HSE06, the highest filled level lies over the conduction edge or within 0.3 eV of it, so in a larger cell the band may take its electrons.", "At the saddle, in HISS, two electrons are unpaired, though the structure was found without spin.", "At the saddle, the program warns of gap_may_close in HISS."]}]}], "note_on_the_runs": "A run of rough relaxations has up to four, with the time of all and the steps of the longest.", "run_times": ["rough r²SCAN relaxations of a search, in our DFT code, 9 runs (167 atoms): 240 to 497 s each on 8 vCPUs (AMD EPYC).", "rough r²SCAN bands, with their saddles and descents, in our DFT code, 69 runs (167 atoms): 217 to 2,201 s each on 8 vCPUs (AMD EPYC, AMD EPYC 9755, Intel Xeon).", "rough r²SCAN relaxations of a search, in our DFT code, 3 runs (167 atoms): 697 to 1,301 s each on 4 vCPUs (AMD EPYC, Intel Xeon).", "r²SCAN saddle search and single point, in our DFT code, 5 runs (167 atoms): 227 to 947 s each on 8 vCPUs (AMD EPYC, Intel Xeon).", "single points in HSE06, DD-PBE0, HISS, with the search for lower states, in our DFT code, 6 runs (167 atoms): 42 to 58 s each on one H100.", "HSE06 saddle search and single point, in our DFT code, 3 runs (167 atoms): 28 to 29 s each on one H100.", "r²SCAN relaxation and single point, in our DFT code, 4 runs (167 atoms): 206 to 822 s each on 8 vCPUs (AMD EPYC, AMD EPYC 9755, Intel Xeon).", "HSE06 relaxation and single point, in our DFT code, 3 runs (167 atoms): 22 to 23 s each on one H100.", "the whole cell's rough r²SCAN force constants, by finite differences, in our DFT code, 7 runs (167 atoms): 177 to 234 s each on one H100.", "single points in HSE06, DD-PBE0, HISS, with the search for lower states, in our DFT code, 2 runs (167 atoms): 103 to 208 s each on one H200.", "HSE06 saddle search and single point, in our DFT code (167 atoms): 29 s on one H200.", "HSE06 relaxation and single point, in our DFT code (167 atoms): 29 s on one H200.", "the whole cell's rough r²SCAN force constants, by finite differences, in our DFT code, 2 runs (167 atoms): 154 to 161 s each on one H200.", "single points in r²SCAN, HSE06, DD-PBE0, HISS, with the search for lower states, in our DFT code, 5 runs (167 atoms): 43 to 54 s each on one H100."]}